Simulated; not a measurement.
{"formula": "Mo12PtGe3", "space_group": "Pmmm", "property": "plasma frequency and Fermi velocity", "method": {"name": "r²SCAN", "program": "The DFT code and BoltzTraP2 26.3.1", "known_error": "In our tests on 28 metals, its plasma frequencies missed the measured ones by 13% in the median and were mostly too high, most of all in the magnets Fe and FeSn, at 1.7 and 2.6 times the measured."}, "notes": ["BoltzTraP2 interpolated the bands from 2555 irreducible k-points. The sums over the Fermi surface are at 300 K, without spin–orbit coupling. The plasma frequency is Drude's, unscreened. All electrons are taken to have one mean free path λ, which isn't calculated. Correlations that make electrons heavier are left out."], "values": {"plasma_frequency_eV": 3.73, "rms_fermi_velocity_1e5_m_per_s": 4.25, "resistivity_times_mean_free_path_1e-16_ohm_m2": 15.9, "lowest_plasma_frequency_eV": 2.81, "highest_plasma_frequency_eV": 4.3, "resistivity_times_mean_free_path_along_best_axis_1e-16_ohm_m2": 12.2, "resistivity_times_mean_free_path_along_worst_axis_1e-16_ohm_m2": 26.0}, "structure": {"cell": {"a": 4.944, "b": 4.952, "c": 9.9}, "sites": [["Mo", "2m", 0, 0.2443, 0], ["Mo", "2n", 0, 0.2511, 0.5], ["Mo", "2s", 0.5, 0, 0.1275], ["Mo", "2s", 0.5, 0, 0.376], ["Mo", "4x", 0.2461, 0.5, 0.2513], ["Pt", "1f", 0.5, 0.5, 0], ["Ge", "1h", 0.5, 0.5, 0.5], ["Ge", "2q", 0, 0, 0.2506]], "relaxed_in": "r²SCAN", "starting_structure": "a guess, made by putting other elements into another crystal's structure, and relaxing or resizing it with learned potentials"}, "ground_state": {"method": "r²SCAN", "program": "dft", "energy_above_hull_meV_per_atom": 4, "magnetic_order": "none"}, "notes_on_the_results": {"notes": ["The plasma frequency is 4.30 eV along a, 3.92 along b and 2.81 along c, with a root mean square of 3.73. On their own k-mesh, these sums have 0.45 states per eV and atom at the Fermi level.", "The resistivity times λ is 12.2 × 10⁻¹⁶ Ω m² along a, 14.6 along b and 26.0 along c, with a harmonic mean of 15.9."]}, "run_times": {"this_property": ["r²SCAN single point with band energies, 12 runs (16 atoms, 180 k-points): from 13 s (bands at 64 k-points) to 56 s (bands at 852 k-points) on 16 vCPUs (AMD EPYC), summing to 7.0 min.", "BoltzTraP2, band interpolation and Boltzmann transport, 5 runs (16 atoms): from 3 s (9 bands, 64 irreducible k-points) to 71 s (10 bands, 2,555 irreducible k-points) on 4 vCPUs (AMD EPYC), summing to 92 s.", "Together these used 2.0 vCPU-hours."]}}